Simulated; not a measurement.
{"formula": "Rb4HgBr6", "space_group": "R-3c", "property": "orbital make-up of the electronic states", "method": {"name": "r²SCAN+rVV10, with Löwdin's projections of the states", "program": "our DFT code", "known_error": "In our tests on 61 crystals, our DFT code and VASP agreed within 0.05 eV on a centre and 1 point on a share nine times in ten, but another choice of orbitals often changes a share by 10 to 60% of itself, and typically moves a centre by 0.1 eV, or by 0.3 for an early metal's d and 0.7 for a metal's p."}, "notes": ["Our DFT code projects the states on free atoms' orbitals, made orthogonal by Löwdin's method, and our own script averages over energy, so counts and shares are approximate.", "A shell's centre is the mean energy of the middle 80% of its filled states, over all its element's atoms, and its marks are the means around their 10% and 90% points. Its count includes its share of the bonds, so a formally empty shell has one too.", "Energies are from the valence-band top, and states are counted down to −17 eV. A shell may have gaps between its marks, so its centre is a mean and needn't be a level. Weight in a distant band can pull a mark far out, and the centre too.", "The shares of the highest filled and the lowest empty state are means over any states that are degenerate with them. Those within 0.3 eV can differ, since a flatter band nearby can outweigh that state.", "These states are calculated without spin–orbit coupling, which would split Br 4p, Hg 5d and Rb 4p.", "The remaining notes are on the crystal's structure and ground state.", "The gap of a halide in r²SCAN+rVV10 is typically 25 to 35% too narrow, by our tests."], "caution": "Some of these results are doubtful; see the notes after them.", "values": {"filled_shells": {"Rb 4p": {"electrons_per_atom": 6.0, "centre_eV": -9.25, "lower_mark_eV": -9.3, "upper_mark_eV": -9.2}, "Hg 5d": {"electrons_per_atom": 10.0, "centre_eV": -5.33, "lower_mark_eV": -5.5, "upper_mark_eV": -4.5}, "Br 4p": {"electrons_per_atom": 5.7, "centre_eV": -1.08, "lower_mark_eV": -2.4, "upper_mark_eV": -0.3}}, "shares_within_0.3_eV_of_the_valence_band_top_percent": {"Br 4p": 91, "Hg 5d": 7, "the rest": 1}, "shares_within_0.3_eV_of_the_conduction_band_bottom_percent": {"Br 4p": 35, "the rest": 65}, "shares_of_the_highest_filled_state_percent": {"Br 4p": 91, "Hg 5d": 8, "the rest": 1}, "shares_of_the_lowest_empty_state_percent": {"Br 4p": 30, "the rest": 70}}, "structure": {"cell": {"a": 12.947, "c": 16.183}, "sites": [["Rb", "6a", 0, 0, 0.25], ["Rb", "18e", 0.3808, 0, 0.25], ["Hg", "6b", 0, 0, 0], ["Br", "36f", 0.0325, 0.1939, 0.3984]], "relaxed_in": "r²SCAN+rVV10", "starting_structure": "a guess, made by putting other elements into another crystal's structure, and relaxing or resizing it with learned potentials"}, "ground_state": {"method": "r²SCAN+rVV10", "program": "our DFT code", "energy_above_hull_meV_per_atom": 0, "magnetic_order": "none"}, "notes_on_the_results": {"notes": ["The highest energy at which Rb 4p holds most of the states is −9.11 eV, and the next band begins 3.60 eV above that.", "The rest of the states lies in shells that aren't named, such as most elements' outer s, or in no orbital, as between the atoms. At the conduction-band bottom it is so large that the named shells are a poor description. Most metals' empty p shells aren't projected on, so their neighbours' counts and shares take in part of that weight."]}, "run_times": {"this_property": ["Our DFT code, r²SCAN+rVV10 single point with density of states (22 atoms, 3×3×3 k-mesh, 6×6×6 k-mesh for the density of states): 30 s on 16 vCPUs (Intel Xeon)."]}}